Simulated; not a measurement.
{"series": "Defects on a site of Al in θ-Al2O3, at the charge +1", "what_changes": "the guest", "about": "These values are gathered from the members' own records, and the series may have further members that aren't given here. A pair of members is compared in the methods that have both. The methods disagree on it if two put it in opposite orders, each by more than any stated margin, and it's otherwise too close to tell if one is within that margin. Signs are counted likewise. A percentage is null where the mean size is within the margin. Agreement between methods doesn't show that they're right.", "quantities": [{"quantity": "the relaxation volume with the Fermi level tied to the conduction band's edge, in Å³", "methods_and_checks": ["Plane-wave PAW DFT, from supercells' stresses, with each method on its own lattice. Against measurements, and as a share of their mean size, HSE06 missed the volumes of 12 dopants in Si, Ge, GaAs and diamond by 20% on average, the pressure shifts of 16 levels in Si, Ge, GaAs and InP by 19%, and the traceless dipoles of 6 defects in Si and diamond by 26%, with every clear sign right. Most of those levels' shifts are largely the band's own. No other host was checked, and so no oxide or nitride."], "members": [{"member": "Hf on a site of Al", "HSE06": 18.4, "DD-r²SCAN": 18.3, "r²SCAN": 18.0}, {"member": "Mg on a site of Al", "HSE06": 14.7, "DD-r²SCAN": 14.8, "HSEsol": 14.1}, {"member": "Si on a site of Al", "HSE06": 5.5, "DD-r²SCAN": 5.5, "r²SCAN": 5.4}], "agreement": {"margin": 0.7, "all methods": {"on_each_member's_sign": {"agree": 3, "disagree": 0}, "on_each_pair's_order": {"agree": 3, "disagree": 0}}, "DD-r²SCAN against HSE06": {"on_each_member's_sign": {"agree": 3, "disagree": 0}, "on_each_pair's_order": {"agree": 3, "disagree": 0}, "mean_difference": 0.0, "mean_absolute_difference_as_percent_of_the_mean_size": 0.5, "mean_absolute_difference_in_changes_between_members_as_percent_of_their_mean_size": 1.6}, "r²SCAN against HSE06": {"on_each_member's_sign": {"agree": 2, "disagree": 0}, "on_each_pair's_order": {"agree": 1, "disagree": 0}, "mean_difference": -0.25, "mean_absolute_difference_as_percent_of_the_mean_size": 2.1, "mean_absolute_difference_in_changes_between_members_as_percent_of_their_mean_size": 2.3}}}]}